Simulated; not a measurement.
{"material": "C2/m Ga₄GeO₈(20-1) on P-3m1 CaCd₂Sb₂(0001)", "family": "junctions of semiconductors and insulators", "design": {"substrate": "CaCd2Sb2", "film": "Ga4GeO8", "fit": 1}, "method": "One abrupt interface between two stoichiometric slabs in vacuum, at 0 K, with the film strained to the substrate. Indices are on the axes of each space group's standard setting. Each crystal was relaxed beforehand in r²SCAN+rVV10 in VASP. The learned potential PET-MAD ranked its faces and endings, and with D3 chose the arrangement, and but for magnetic metals and some other magnets set the film's thinning and inner displacements and each slab's far face, which DFT holds as they are. r²SCAN+rVV10 in our DFT code (PAW, 480 eV, dipole correction) relaxed up to 6 Å on each side of the interface, and the same atoms of each slab alone, for up to three pairs of endings. The values are those of the pair with the highest work of separation less the cost of its two cuts, which is the potential's less what the bare slabs gain in DFT. Band edges are those of the unstrained bulk crystals in HSE06, plus any spin–orbit shift from r²SCAN in VASP, lined up by the atoms' potentials in each slab's middle, and followed to the interface along any field there.", "check_against_measurements": {"summary": "The valence offsets were compared with published measurements on 103 pairs, whatever face was measured, and the conduction offsets on 40, many of them derived from measured gaps. They were 0.91 and 0.93 eV off (root mean square). Half of the valence offsets were within 0.38 eV, but 19 missed by over 1 eV, and the worst by 3.9 eV. Sorted afterwards, those with a face that is said to be made neutral by a partly filled plane, or with a warning of a field, did no better than predicting no change, and those with a gap of over 6 eV were about 1.2 eV off. The work and the dipole are unchecked. About a fifth of the library was added after this comparison: most of its magnets, ordered alloys and semimetals, every crystal of over 24 atoms, and those with Pr, Nd or a noble gas.", "properties": {"valence offset": {"bar": "missed, with a mean error in a change of 0.92 eV, against a bar of 0.35 and 1.76 for predicting no change", "least_change_taken_as_resolved": "0.95 eV"}, "conduction offset": {"bar": "missed, with a mean error in a change of 0.70 eV, against a bar of 0.35 and 1.42 for predicting no change", "least_change_taken_as_resolved": "0.95 eV"}}}, "known_limit": "Our DFT code often warns that a k-mesh, which is shifted off Γ, lacks the crystal's symmetry. For 107 bulk crystals with that warning, the HSE06 gaps were within 0.1 eV of VASP's. Its effect on the slabs is untested.", "warnings": ["Nothing tests how far the two crystals would react in time, or whether this interface could be grown. Other faces, endings or oxygen contents can give very different values."], "caution": "Some of these results are doubtful; see the notes after them.", "substrate": {"formula": "CaCd2Sb2", "space_group": "P-3m1", "lattice_lengths_A": [4.666, 4.666, 7.579], "face": "(0001)", "cells_in_the_ending": 1, "outer_planes_before_relaxing": "Cd, Sb at 1.0 Å, Ca at 2.8 Å", "on_the_relaxed_bare_face": "each element's outermost atom lies at a depth of 0.0 Å for Cd, 0.5 Å for Sb and 2.5 Å for Ca", "hse06_gap_eV": 0.58, "r2scan_rvv10_gap_without_spin_orbit_coupling_eV": 0.54, "spin_orbit_coupling_included": true, "bare_ionisation_energy_eV": 4.0, "bare_electron_affinity_eV": 3.42}, "film": {"formula": "Ga4GeO8", "space_group": "C2/m", "lattice_lengths_A": [12.183, 3.007, 9.402], "face": "(20-1)", "cells_in_the_ending": 1, "outer_planes_before_relaxing": "O, Ga at 1.0 Å, GaO₂ at 2.2 Å, O at 2.6 Å", "on_the_relaxed_bare_face": "each element's outermost atom lies at a depth of 0.0 Å for O, 0.8 Å for Ga and 2.9 Å for Ge", "note": "The lattice lengths are the unstrained crystal's, and the bare levels the strained film's.", "hse06_gap_eV": 4.25, "r2scan_rvv10_gap_without_spin_orbit_coupling_eV": 3.02, "spin_orbit_coupling_included": true, "bare_ionisation_energy_eV": 9.69, "bare_electron_affinity_eV": 5.44}, "fit": "3 cells of Ga₄GeO₈(20-1) on 4 of CaCd₂Sb₂(0001), with [1-32] along [11-20], in 75.4 Å² and 177 atoms; the film is strained by +4.7% and +3.4% in the plane and −4.2% along its normal", "values": {"valence_offset_eV": -4.53, "conduction_offset_eV": -0.86, "work_of_separation_J_per_m2": 0.47, "shortest_distance_across_A": 2.31, "interface_dipole_eV": 1.16, "alignment": "a broken gap (type III), with the lower conduction edge in Ga₄GeO₈ and the higher valence edge in CaCd₂Sb₂"}, "standard_errors": {"valence_offset_eV": 0.2, "conduction_offset_eV": 0.2, "interface_dipole_eV": 0.2}, "definitions": {"valence_offset_eV": "The film's valence edge less the substrate's.", "conduction_offset_eV": "The film's conduction edge less the substrate's.", "work_of_separation_J_per_m2": "The energy to part the interface into two relaxed slabs, with the film still strained.", "shortest_distance_across_A": "The shortest distance between an atom of the substrate and one of the film.", "interface_dipole_eV": "How far joining raises the film's levels against the substrate's, from where a common vacuum level puts them.", "standard_errors": "Rough allowances for tied endings, a field in a slab, charge in r²SCAN's bands or a semimetal's gap on the k-mesh. They aren't statistical, and leave out the method's own error."}, "search": ["the learned potential PET-MAD, with D3's dispersion, relaxed 32 placings, and has a work of separation of 0.61 J/m² for this one", "CaCd₂Sb₂ ends, before relaxing and in one cell of its face, in Cd, Sb at 1.0 Å, Ca at 2.8 Å", "Ga₄GeO₈ ends, before relaxing and in one cell of its face, in O, Ga at 1.0 Å, GaO₂ at 2.2 Å, O at 2.6 Å"], "other_endings": [], "bonding": "shortest distance across 2.31 Å (O–Cd, the film's atom first); contacts within 1.17 times their covalent radii and 0.7 Å of both atoms' shortest: O–Cd 2.7 per nm² at 2.31–2.33 Å", "structure": {"cell_A": [[9.332, 0.0, 0.0], [-4.666, 8.081, 0.0], [0.0, 0.0, 53.76]], "symbols": "Cd Sb Ca Sb Cd Cd Sb Ca Sb Cd Cd Sb Ca Sb Cd Cd Sb Ca Sb Cd Cd Sb Ca Sb Cd Cd Sb Ca Sb Cd Cd Sb Ca Sb Cd Cd Sb Ca Sb Cd Cd Sb Ca Sb Cd Cd Sb Ca Sb Cd Cd Sb Ca Sb Cd Cd Sb Ca Sb Cd O Ga O O Ga O Ge O Ga O O Ga O O Ga O O Ga O Ge O Ga O O Ga O O Ga O O Ga O Ge O Ga O O Ga O O Ga O O Ga O Ge O Ga O O Ga O O Ga O O Ga O Ge O Ga O O Ga O O Ga O O Ga O Ge O Ga O O Ga O O Ga O O Ga O Ge O Ga O O Ga O O Ga O O Ga O Ge O Ga O O Ga O O Ga O O Ga O Ge O Ga O O Ga O", "substrate_atoms": 60, "positions_from_the_learned_potential_A": [[2.33, 1.35, 6.67], [-0.0, 2.7, 7.21], [0.0, 0.0, 9.17], [2.33, 1.35, 10.94], [-0.0, 2.69, 11.96], [2.33, 1.35, 13.92], [-0.0, 2.69, 14.94], [0.0, 0.0, 16.73], [2.33, 1.35, 18.52], [-0.0, 2.69, 19.54], [2.33, 1.35, 21.5], [-0.0, 2.69, 22.47], [9.31, 0.01, 24.31], [2.28, 1.36, 26.16], [-0.08, 2.63, 27.09], [-0.0, 5.39, 6.67], [-2.34, 6.74, 7.21], [-2.33, 4.04, 9.17], [-0.0, 5.39, 10.94], [-2.33, 6.73, 11.96], [-0.0, 5.39, 13.92], [-2.33, 6.73, 14.94], [-2.33, 4.04, 16.73], [-0.0, 5.39, 18.52], [-2.33, 6.73, 19.54], [-0.0, 5.39, 21.5], [-2.34, 6.74, 22.47], [-2.3, 4.05, 24.32], [0.05, 5.34, 26.17], [-2.29, 6.7, 26.66], [7.0, 1.35, 6.67], [4.66, 2.7, 7.21], [4.67, 0.0, 9.17], [7.0, 1.35, 10.94], [4.67, 2.69, 11.96], [7.0, 1.35, 13.92], [4.67, 2.69, 14.94], [4.67, -0.0, 16.73], [7.0, 1.35, 18.52], [4.67, 2.69, 19.54], [7.0, 1.35, 21.5], [4.66, 2.69, 22.48], [0.01, 8.04, 24.32], [6.98, 1.35, 26.03], [4.65, 2.69, 26.69], [4.66, 5.39, 6.67], [2.33, 6.74, 7.21], [2.33, 4.04, 9.17], [4.67, 5.39, 10.94], [2.33, 6.73, 11.96], [4.67, 5.39, 13.92], [2.33, 6.73, 14.94], [2.33, 4.04, 16.73], [4.67, 5.39, 18.52], [2.33, 6.73, 19.54], [4.67, 5.39, 21.5], [2.33, 6.73, 22.47], [2.31, 4.05, 24.32], [4.63, 5.41, 26.15], [2.33, 6.81, 27.07], [6.2, 3.5, 47.09], [-2.22, 4.77, 46.28], [0.75, 6.65, 45.22], [5.75, 5.56, 45.02], [3.83, 4.87, 44.78], [3.55, 6.83, 44.83], [1.96, 7.74, 44.17], [6.65, 3.24, 43.43], [-2.89, 5.15, 43.16], [4.34, 4.58, 42.96], [1.67, 6.13, 43.01], [2.98, 5.38, 41.93], [-2.8, 5.1, 41.23], [3.79, 6.71, 40.96], [5.82, 3.71, 40.25], [5.68, 0.21, 39.34], [4.48, 4.5, 39.19], [4.0, 6.57, 39.06], [2.19, 5.81, 38.76], [0.64, 6.72, 38.19], [-2.47, 4.91, 37.62], [5.06, 4.16, 37.32], [4.57, 6.23, 37.19], [1.83, 7.85, 37.05], [3.23, 7.03, 36.13], [5.27, 4.03, 35.42], [2.53, 5.64, 35.15], [6.09, 5.36, 34.48], [-1.93, 4.61, 33.38], [4.73, 6.16, 33.41], [2.65, 5.56, 33.26], [2.43, 7.48, 32.91], [7.11, 2.98, 32.24], [5.54, 3.89, 31.54], [5.27, 5.84, 31.61], [3.34, 5.18, 31.36], [0.54, 6.78, 31.16], [1.96, 5.93, 30.22], [2.78, 7.24, 29.27], [-1.58, 6.2, 47.09], [-0.66, 7.47, 46.28], [6.97, 1.26, 45.22], [2.64, 0.17, 45.02], [-3.94, 7.57, 44.78], [0.44, 1.44, 44.83], [-1.15, 2.36, 44.17], [-1.12, 5.93, 43.43], [-1.33, 7.85, 43.16], [-3.43, 7.27, 42.96], [7.89, 0.74, 43.01], [4.54, 8.07, 41.93], [-1.24, 7.79, 41.23], [0.68, 1.32, 40.96], [-1.95, 6.4, 40.25], [7.24, 2.9, 39.34], [-3.29, 7.2, 39.19], [0.89, 1.18, 39.06], [8.41, 0.42, 38.76], [6.86, 1.33, 38.19], [-0.92, 7.61, 37.62], [-2.72, 6.85, 37.32], [1.46, 0.84, 37.19], [-1.28, 2.46, 37.05], [0.12, 1.65, 36.13], [-2.51, 6.73, 35.42], [8.75, 0.25, 35.15], [-1.69, 8.05, 34.48], [-0.37, 7.3, 33.37], [1.61, 0.75, 33.41], [8.86, 0.18, 33.25], [-0.67, 2.09, 32.91], [-0.67, 5.68, 32.26], [-2.25, 6.59, 31.56], [2.16, 0.45, 31.61], [-4.47, 7.88, 31.3], [6.77, 1.38, 31.14], [8.18, 0.58, 30.13], [-0.28, 1.92, 29.27], [4.64, 0.81, 47.09], [5.56, 2.08, 46.28], [-0.8, 3.96, 45.22], [4.2, 2.86, 45.02], [2.28, 2.18, 44.78], [2.0, 4.14, 44.83], [0.41, 5.05, 44.17], [5.1, 0.55, 43.43], [4.89, 2.46, 43.16], [2.79, 1.89, 42.96], [0.12, 3.43, 43.01], [1.43, 2.68, 41.93], [4.98, 2.4, 41.23], [2.23, 4.01, 40.96], [4.27, 1.01, 40.25], [-0.54, 5.6, 39.34], [2.93, 1.81, 39.19], [2.44, 3.88, 39.06], [0.64, 3.12, 38.76], [-0.91, 4.03, 38.19], [5.3, 2.22, 37.62], [3.5, 1.46, 37.32], [3.02, 3.53, 37.19], [0.28, 5.15, 37.05], [1.68, 4.34, 36.13], [3.71, 1.34, 35.42], [0.97, 2.95, 35.15], [4.54, 2.66, 34.48], [5.85, 1.91, 33.36], [3.18, 3.45, 33.41], [1.1, 2.86, 33.26], [0.89, 4.78, 32.9], [5.56, 0.28, 32.24], [3.98, 1.19, 31.54], [3.73, 3.14, 31.62], [1.77, 2.46, 31.36], [-1.02, 4.09, 31.16], [0.44, 3.28, 30.24], [1.34, 4.52, 29.33]], "relaxed_positions_A": [[2.33, 1.35, 6.67], [-0.0, 2.7, 7.21], [0.0, 0.0, 9.17], [2.33, 1.35, 10.94], [0.0, 2.69, 11.96], [2.33, 1.35, 13.92], [0.0, 2.69, 14.94], [0.0, 0.0, 16.73], [2.33, 1.35, 18.52], [0.0, 2.69, 19.54], [2.33, 1.35, 21.5], [0.01, 2.69, 22.49], [9.34, -0.01, 24.35], [2.31, 1.33, 26.26], [-0.06, 2.62, 27.04], [-0.0, 5.39, 6.67], [-2.34, 6.74, 7.21], [-2.33, 4.04, 9.17], [0.0, 5.39, 10.94], [-2.33, 6.73, 11.96], [0.0, 5.39, 13.92], [-2.33, 6.73, 14.94], [-2.33, 4.04, 16.73], [0.0, 5.39, 18.52], [-2.33, 6.73, 19.54], [0.0, 5.39, 21.5], [-2.33, 6.73, 22.49], [-2.31, 4.06, 24.34], [0.05, 5.34, 26.22], [-2.27, 6.69, 26.8], [7.0, 1.35, 6.67], [4.66, 2.7, 7.21], [4.67, 0.0, 9.17], [7.0, 1.35, 10.94], [4.67, 2.69, 11.96], [7.0, 1.35, 13.92], [4.67, 2.69, 14.94], [4.67, 0.0, 16.73], [7.0, 1.35, 18.52], [4.67, 2.69, 19.54], [7.0, 1.35, 21.5], [4.67, 2.69, 22.5], [-0.01, 8.04, 24.34], [6.97, 1.35, 26.05], [4.68, 2.68, 26.79], [4.66, 5.39, 6.67], [2.33, 6.74, 7.21], [2.33, 4.04, 9.17], [4.67, 5.39, 10.94], [2.33, 6.73, 11.96], [4.67, 5.39, 13.92], [2.33, 6.73, 14.94], [2.33, 4.04, 16.73], [4.67, 5.39, 18.52], [2.33, 6.73, 19.54], [4.67, 5.39, 21.5], [2.34, 6.73, 22.49], [2.33, 4.04, 24.37], [4.66, 5.4, 26.26], [2.34, 6.8, 27.02], [6.2, 3.51, 47.07], [-2.22, 4.78, 46.26], [0.75, 6.65, 45.19], [5.75, 5.56, 44.99], [3.83, 4.88, 44.75], [3.55, 6.84, 44.8], [1.96, 7.75, 44.14], [6.65, 3.25, 43.41], [-2.89, 5.16, 43.13], [4.34, 4.58, 42.93], [1.67, 6.13, 42.99], [2.98, 5.38, 41.91], [-2.8, 5.1, 41.21], [3.79, 6.71, 40.94], [5.82, 3.71, 40.22], [5.68, 0.22, 39.31], [4.48, 4.51, 39.17], [4.0, 6.57, 39.03], [2.19, 5.82, 38.73], [0.64, 6.73, 38.17], [-2.47, 4.92, 37.6], [5.06, 4.16, 37.3], [4.57, 6.23, 37.17], [1.83, 7.85, 37.02], [3.23, 7.04, 36.11], [5.27, 4.04, 35.39], [2.53, 5.65, 35.12], [6.1, 5.36, 34.43], [-1.92, 4.61, 33.36], [4.74, 6.16, 33.38], [2.65, 5.57, 33.22], [2.44, 7.48, 32.91], [7.11, 2.99, 32.21], [5.53, 3.9, 31.53], [5.26, 5.86, 31.56], [3.33, 5.19, 31.34], [0.55, 6.77, 31.15], [1.96, 5.93, 30.18], [2.78, 7.24, 29.25], [-1.58, 6.2, 47.07], [-0.66, 7.47, 46.26], [6.97, 1.27, 45.19], [2.64, 0.17, 44.99], [-3.95, 7.57, 44.75], [0.44, 1.45, 44.8], [-1.15, 2.36, 44.14], [-1.13, 5.94, 43.41], [-1.33, 7.85, 43.13], [-3.43, 7.28, 42.93], [7.89, 0.74, 42.99], [4.54, 8.08, 41.91], [-1.24, 7.8, 41.21], [0.68, 1.32, 40.94], [-1.95, 6.4, 40.22], [7.24, 2.91, 39.31], [-3.29, 7.2, 39.17], [0.89, 1.19, 39.03], [8.41, 0.43, 38.73], [6.86, 1.34, 38.17], [-0.92, 7.61, 37.6], [-2.72, 6.86, 37.3], [1.46, 0.85, 37.17], [-1.28, 2.46, 37.02], [0.12, 1.65, 36.11], [-2.51, 6.73, 35.39], [8.75, 0.26, 35.12], [-1.68, 8.05, 34.43], [-0.37, 7.29, 33.36], [1.62, 0.75, 33.38], [8.86, 0.18, 33.2], [-0.67, 2.1, 32.91], [-0.67, 5.68, 32.22], [-2.25, 6.6, 31.52], [2.15, 0.46, 31.57], [-4.48, 7.88, 31.29], [6.78, 1.38, 31.13], [8.17, 0.59, 30.08], [-0.28, 1.92, 29.24], [4.64, 0.82, 47.07], [5.56, 2.08, 46.26], [-0.8, 3.96, 45.19], [4.2, 2.87, 44.99], [2.28, 2.18, 44.75], [2.0, 4.14, 44.8], [0.41, 5.05, 44.14], [5.1, 0.55, 43.41], [4.89, 2.47, 43.13], [2.79, 1.89, 42.93], [0.12, 3.44, 42.99], [1.43, 2.69, 41.91], [4.98, 2.41, 41.21], [2.23, 4.02, 40.94], [4.27, 1.02, 40.22], [-0.54, 5.6, 39.31], [2.93, 1.81, 39.17], [2.44, 3.88, 39.03], [0.64, 3.12, 38.73], [-0.91, 4.03, 38.17], [5.3, 2.23, 37.6], [3.5, 1.47, 37.3], [3.02, 3.54, 37.17], [0.28, 5.16, 37.02], [1.68, 4.34, 36.11], [3.71, 1.34, 35.39], [0.97, 2.95, 35.12], [4.55, 2.66, 34.44], [5.86, 1.91, 33.35], [3.19, 3.45, 33.39], [1.09, 2.87, 33.22], [0.89, 4.79, 32.91], [5.56, 0.29, 32.21], [3.98, 1.2, 31.53], [3.72, 3.15, 31.58], [1.76, 2.47, 31.35], [-1.0, 4.09, 31.15], [0.44, 3.28, 30.19], [1.36, 4.51, 29.3]], "largest_force_eV_per_A": 0.041}, "notes_on_the_results": {"warnings": ["The slab of Ga₄GeO₈ carries a field, by which its levels are put 0.24 eV lower at the interface than in its middle. The values are less sure for that.", "In r²SCAN's narrower gaps the two crystals' bands overlap, so charge that passes between them may make the offsets too small."]}, "run_times": ["structure search with the learned potential PET-MAD and D3 (177 atoms): 341 s on 16 vCPUs (AMD EPYC).", "r²SCAN+rVV10 potentials and edges of a bulk crystal in our DFT code, 2 runs (5 to 13 atoms): 4 to 10 s each on 16 vCPUs (AMD EPYC, Intel Xeon).", "HSE06 band edges of a bulk crystal in our DFT code, 2 runs (5 to 13 atoms): 7 to 13 s each on 16 vCPUs (AMD EPYC, Intel Xeon).", "r²SCAN+rVV10 relaxation of a slab in our DFT code, 3 runs (60 to 177 atoms): 65 to 477 s each on 16 vCPUs (Intel Xeon).", "r²SCAN+rVV10 single point of a slab in our DFT code (177 atoms): 260 s on 60 vCPUs (Intel Xeon).", "r²SCAN+rVV10 single point of a slab in our DFT code, 2 runs (60 to 117 atoms): 89 to 139 s each on 16 vCPUs (Intel Xeon)."]}